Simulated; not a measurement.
{"formula": "Mn5ON4", "space_group": "Immm", "property": "magnetocrystalline anisotropy and orbital moments", "method": {"name": "r²SCAN with spin–orbit coupling, in the projected form, by second variation, summed by tetrahedra, without the spins' canting", "program": "dft", "known_error": "On 20 ferromagnetic metals in our tests, given their measured structures and orders, it had the measured easy direction for 16 and the anisotropy constant within a factor of two for 10, but another order can reverse its sign. r²SCAN has no unique form for spins that can tilt. On 60 random magnets with small cells, in the DFT code but with smearing, older PAW data and coarser k-meshes, the spin–orbit part in its multicollinear form, which we trust less, differed from the projected form's by a median of 21%, and had the other sign for 6."}, "notes": ["The anisotropy is for 0 K, and includes the dipolar energy. We haven't tested the orbital moments against measurements.", "The remaining notes are on the crystal's structure and ground state.", "r²SCAN can give a metal moments that are too large, or that the real one lacks, and can choose the wrong order.", "r²SCAN's large moments on Mn made several metals' volumes over 5% too large in our tests."], "caution": "The crystal's structure or ground state is in some doubt; see the notes after the results.", "values": {"anisotropy_constant_MJ_per_m3": 0.15, "anisotropy_energy_meV_per_magnetic_atom": 0.018, "easy_axis": "b", "hard_axis": "[1 0 −0.19]", "direction_is_clear_of_the_k_point_error": true, "orbital_moments_μB": {"spins along b": {"Mn1": -0.006, "Mn2": -0.007, "Mn3": -0.002}, "spins along [1 0 0.21]": {"Mn1": -0.003, "Mn2": -0.006, "Mn3": -0.005}}}, "structure": {"cell": {"a": 2.98, "b": 4.256, "c": 14.968}, "sites": [["Mn", "2a", 0, 0, 0], ["Mn", "4i", 0, 0, 0.199], ["Mn", "4i", 0, 0, 0.3925], ["O", "2d", 0.5, 0, 0.5], ["N", "4j", 0.5, 0, 0.1016], ["N", "4j", 0.5, 0, 0.2968]], "relaxed_in": "r²SCAN", "starting_structure": "a guess, made by putting other elements into another crystal's structure, and relaxing or resizing it with learned potentials"}, "ground_state": {"method": "r²SCAN", "program": "dft", "energy_above_hull_meV_per_atom": 25, "magnetic_order": "antiferromagnetic"}, "notes_on_the_results": {"notes": ["In the calculated order, spins are opposed in all of the Mn2–Mn3 pairs at 2.90 Å and in half at 2.94 Å. An element's sites are numbered as they come in the structure. The real crystal's pattern can be another.", "Spin–orbit coupling is added to the collinear state by second variation. In r²SCAN the spin moments within atomic spheres are Mn1 ±3.69, Mn2 ±3.29, Mn3 ±3.55, O ±0.11 μB.", "The easiest direction is b. Spins along [1 0 0.21] cost 0.0182 meV per magnetic atom more, and along [1 0 −0.19], the hardest, 0.1698. The barrier between the first two is K = 0.153 MJ/m³, to within about 0.006 from the k-points and how they are summed. The order has less symmetry than the crystal, and this is for the domain whose spins are reversed by the shortest step along [1 1 −1] and kept by that along [111].", "In meV per magnetic atom, the energy along [1 0 0.21] less that along b is made of +0.0176 from spin–orbit coupling in second variation with smearing, −0.0005 from removing the smearing and +0.0010 from the dipolar fields between the atoms (without a sample's shape). Half the change in each element's spin–orbit energy is Mn +0.0190, O −0.0013, N +0.0001. That splits what two elements cause together equally between them, and would add up to the first part if second order were exact.", "Orbital moments are means over a site's atoms, projected on orthogonalised (Löwdin) atomic orbitals, in second variation, and positive where parallel to the atom's spin.", "The dipolar part is summed over the spin density of the run without spin–orbit coupling. It leaves out each atom's field on itself, taking an atom to be all the points that lie nearest to it. With touching spheres as the atoms, it would be +0.0012 meV per magnetic atom, in place of +0.0010.", "In its projected form, r²SCAN sees the spin density only along the direction that is being tested, so a tilt of the spins away from that direction has no exchange field. Symmetry lets the spins cant when they lie along some of these directions. The projected form leaves out the energy of that canting, which can exceed the whole anisotropy, and reverse its sign.", "The finest k-mesh has 1,800 points. The directions' energies are summed on it by tetrahedra, which have no smearing but converge more slowly with the k-mesh. The density, the spin and orbital moments and the elements' shares have a Gaussian smearing of 0.1 eV. The PAW data and the cutoff, of 594 eV, are the defaults of the DFT code.", "The remaining notes are on the crystal's structure and ground state.", "In its magnetic order, a distortion strains the crystal by up to 0.6% and shifts atoms by up to 0.02 Å, which is averaged out in the structure that is given."]}, "run_times": {"this_property": ["r²SCAN single point (20 atoms, 225 k-points, spin-polarised): 77 s on 8 vCPUs (Intel Xeon).", "NumPy and SciPy, dipolar sum over the spin density: 14 s on 8 vCPUs (Intel Xeon).", "r²SCAN single point with force-theorem magnetic anisotropy, continued from the converged state (20 atoms, 225 k-points, 1,800-point k-mesh for the non-self-consistent bands, spin-polarised): 22 min on 8 vCPUs (Intel Xeon).", "Together these used 3.2 vCPU-hours."]}}